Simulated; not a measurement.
{"formula": "La2MgGa", "space_group": "Cmcm", "property": "orbital make-up of the electronic states", "method": {"name": "r²SCAN, with Löwdin's projections of the states", "program": "our DFT code", "known_error": "In our tests on 61 crystals, our DFT code and VASP agreed within 0.05 eV on a centre and 1 point on a share nine times in ten, but another choice of orbitals often changes a share by 10 to 60% of itself, and typically moves a centre by 0.1 eV, or by 0.3 for an early metal's d and 0.7 for a metal's p."}, "notes": ["Our DFT code projects the states on free atoms' orbitals, made orthogonal by Löwdin's method, and our own script averages over energy, so counts and shares are approximate.", "A shell's centre is the mean energy of the middle 80% of its filled states, over all its element's atoms, and its marks are the means around their 10% and 90% points. Its count includes its share of the bonds, so a formally empty shell has one too.", "Energies are from the Fermi level, and states are counted down to −12 eV, or −17 for La 5d, Ga 4s and Ga 4p. A shell may have gaps between its marks, so its centre is a mean and needn't be a level. Weight in a distant band can pull a mark far out, and the centre too.", "Densities of states are of both spins, and are converged to about 5%, except beside narrow peaks and in dips. Those at the Fermi level are averaged over about 0.1 eV, so beside a steep edge they take in its tail.", "The rest of the states lies in shells that aren't named, such as most elements' outer s, or in no orbital, as between the atoms. Most metals' empty p shells aren't projected on, so their neighbours' counts and shares take in part of that weight.", "The d shell of La is wide enough to take in part of the neighbours' states, so its weight in the filled states and at the Fermi level can be too high.", "The f shell of La is empty in the free atom, so its count is mixed in from other states, and its weight in the filled states and at the Fermi level depends much on the projection."], "values": {"filled_shells": {"La 5d": {"electrons_per_atom": 2.4, "centre_eV": -1.32, "lower_mark_eV": -4.4, "upper_mark_eV": -0.2}, "La 4f": {"electrons_per_atom": 0.1, "centre_eV": -0.87, "lower_mark_eV": -2.9, "upper_mark_eV": -0.1}, "Ga 4s": {"electrons_per_atom": 1.3, "centre_eV": -6.08, "lower_mark_eV": -6.5, "upper_mark_eV": -3.9}, "Ga 4p": {"electrons_per_atom": 2.4, "centre_eV": -1.55, "lower_mark_eV": -3.1, "upper_mark_eV": -0.5}}, "states_at_the_fermi_level_per_eV_per_atom": 0.74, "mean_states_per_eV_per_atom_in_ranges_from_the_fermi_level": {"−1.5 to 0 eV": 0.89, "−0.3 to 0 eV": 0.9, "0 to 0.3 eV": 0.58, "0 to 1.5 eV": 1.1}, "shares_at_the_fermi_level_percent": {"La 5d": 62, "Ga 4p": 14, "La 4f": 7, "Ga 4s": 1, "the rest": 15}, "states_at_the_fermi_level_per_eV_per_atom_of_its_element": {"La 5d": 0.92, "La 4f": 0.1, "Ga 4s": 0.042, "Ga 4p": 0.43}}, "structure": {"cell": {"a": 9.407, "b": 8.239, "c": 5.77}, "sites": [["La", "8g", 0.1687, 0.3546, 0.25], ["Mg", "4a", 0, 0, 0], ["Ga", "4c", 0, 0.6992, 0.25]], "relaxed_in": "r²SCAN", "starting_structure": "a guess, made by putting other elements into another crystal's structure, and relaxing or resizing it with learned potentials"}, "ground_state": {"method": "r²SCAN", "program": "our DFT code", "energy_above_hull_meV_per_atom": 0, "magnetic_order": "none"}, "notes_on_the_results": {"notes": ["Within 1.5 eV of the Fermi level the density of states, per eV and atom and averaged over about 0.1 eV, is highest (1.75) at the upper end of that range. Within 1.5 eV of the Fermi level it is lowest (0.48) at +0.25 eV."]}, "run_times": {"this_property": ["Our DFT code, r²SCAN single point with density of states (8 atoms, 6×6×6 k-mesh, 1,452-point k-mesh for the density of states): 23 s on 16 vCPUs (AMD EPYC)."]}}